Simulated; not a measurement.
{"formula": "Ca4P2Te", "space_group": "I-42d", "property": "Raman spectrum", "method": {"name": "harmonic modes at Γ, from force constants by displacements in r²SCAN+rVV10, and Born charges and Raman tensors by perturbation theory in r²SCAN, with Placzek's formula for a powder's areas at 532 nm and 300 K, off resonance", "program": "The DFT code, with our own scripts for the modes, their symmetries and their areas", "known_error": "In our tests on 40 insulators, half of 110 measured Raman lines were met within 1.4%, and nine in ten within 7%; the line of largest area was the one that is measured strongest in 8 of 10 crystals (whose spectra we took from memory), and no efficiency was set against a measured one."}, "notes": ["Strongest means of largest area. Widths aren't calculated, and a narrow line may stand taller.", "Only a few kinds of bond are examined in naming a mode's motion, so it may also stretch others.", "Stability away from Γ wasn't calculated.", "The values leave out spin–orbit coupling.", "The remaining notes are on the crystal's structure and ground state.", "The gap in r²SCAN+rVV10 is typically 20 to 30% too narrow, by our tests."], "caution": "Some of these results are doubtful; see the notes after them.", "values": {"lines_allowed_by_symmetry": 24, "strongest_line_cm-1": 137, "strongest_line_percent_of_area": 25, "strongest_line_efficiency_1e-9_per_cm_per_sr": 350, "total_efficiency_1e-9_per_cm_per_sr": 1400, "lines": [{"frequency_cm-1": 81, "symmetry": "E", "area_percent_of_strongest": 12, "kinetic_energy_and_motion": "Te 68%, Ca 28%"}, {"frequency_cm-1": 88, "symmetry": "B2", "area_percent_of_strongest": 12, "kinetic_energy_and_motion": "Ca 93%"}, {"frequency_cm-1": 92, "symmetry": "B1", "area_percent_of_strongest": 20, "kinetic_energy_and_motion": "Te 96%"}, {"frequency_cm-1": 93, "symmetry": "E", "area_percent_of_strongest": 11, "kinetic_energy_and_motion": "Ca 73%, Te 20%"}, {"frequency_cm-1": 113, "symmetry": "B2", "area_percent_of_strongest": 5, "kinetic_energy_and_motion": "Te 60%, Ca 27%"}, {"frequency_cm-1": 120, "symmetry": "E", "area_percent_of_strongest": 9, "kinetic_energy_and_motion": "Ca 77%, Te 16%"}, {"frequency_cm-1": 137, "symmetry": "A1", "area_percent_of_strongest": 100, "kinetic_energy_and_motion": "Ca 66%, P 34%; stretches Ca–P"}, {"frequency_cm-1": 141, "symmetry": "E", "area_percent_of_strongest": 17, "kinetic_energy_and_motion": "P 51%, Ca 48%; stretches Ca–P"}, {"frequency_cm-1": 152, "symmetry": "A1", "area_percent_of_strongest": 30, "kinetic_energy_and_motion": "P 57%, Ca 43%; stretches Ca–P"}, {"frequency_cm-1": 169, "symmetry": "E", "area_percent_of_strongest": 8, "kinetic_energy_and_motion": "Ca 64%, Te 34%"}, {"frequency_cm-1": 173, "symmetry": "B1", "area_percent_of_strongest": 3, "kinetic_energy_and_motion": "Ca 86%; stretches Ca–P"}, {"frequency_cm-1": 177, "symmetry": "B1", "area_percent_of_strongest": 1, "kinetic_energy_and_motion": "P 63%, Ca 36%; stretches Ca–P"}, {"frequency_cm-1": 186, "symmetry": "E", "area_percent_of_strongest": "<1", "kinetic_energy_and_motion": "Ca 75%, Te 21%"}, {"frequency_cm-1": 188, "symmetry": "B2", "area_percent_of_strongest": "<1", "kinetic_energy_and_motion": "Ca 93%"}, {"frequency_cm-1": 195, "symmetry": "E", "area_percent_of_strongest": "<1", "kinetic_energy_and_motion": "Ca 67%, P 33%"}, {"frequency_cm-1": 202, "symmetry": "B1", "area_percent_of_strongest": 11, "kinetic_energy_and_motion": "Ca 82%, P 18%"}, {"frequency_cm-1": 216, "symmetry": "A1", "area_percent_of_strongest": 49, "kinetic_energy_and_motion": "Ca 93%"}, {"frequency_cm-1": 222, "symmetry": "E", "area_percent_of_strongest": 3, "kinetic_energy_and_motion": "P 87%; stretches Ca–P"}, {"frequency_cm-1": 223, "symmetry": "B2", "area_percent_of_strongest": 16, "kinetic_energy_and_motion": "P 85%; stretches Ca–P"}, {"frequency_cm-1": 232, "symmetry": "E", "area_percent_of_strongest": "<1", "kinetic_energy_and_motion": "Ca 98%"}, {"frequency_cm-1": 238, "symmetry": "A1", "area_percent_of_strongest": 75, "kinetic_energy_and_motion": "Ca 98%"}, {"frequency_cm-1": 246, "symmetry": "B1", "area_percent_of_strongest": "<1", "kinetic_energy_and_motion": "Ca 94%"}, {"frequency_cm-1": 264, "symmetry": "B2", "area_percent_of_strongest": 1, "kinetic_energy_and_motion": "P 72%, Ca 28%; stretches Ca–P"}, {"frequency_cm-1": 277, "symmetry": "E", "area_percent_of_strongest": 14, "kinetic_energy_and_motion": "P 85%; stretches Ca–P"}], "optical_modes_by_where_symmetry_allows_them": {"Raman": "4A1 + 5B1", "Raman and infrared": "5B2 + 10E", "neither Raman nor infrared": "5A2"}, "mean_electronic_permittivity": 7.62}, "structure": {"cell": {"a": 8.96, "c": 8.887}, "sites": [["Ca", "16e", 0.0725, 0.1725, 0.3199], ["P", "8d", 0.3721, 0.25, 0.125], ["Te", "4a", 0, 0, 0]], "relaxed_in": "r²SCAN+rVV10", "starting_structure": "a guess, made by putting other elements into another crystal's structure, and relaxing or resizing it with learned potentials"}, "ground_state": {"method": "r²SCAN+rVV10", "program": "dft", "energy_above_hull_meV_per_atom": 0, "magnetic_order": "none"}, "notes_on_the_results": {"notes": ["The line at 238 cm⁻¹ is 75% as strong as the strongest, so the calculation's error could make them change places.", "In the vibration at 137 cm⁻¹, with the largest move of an atom taken as 0.1 Å, the first-order changes of length include −0.06 to +0.16 Å for Ca–P (2.84 to 3.27 Å long, and changing most at 3.27) and −0.02 to +0.03 Å for Ca–Te (3.07 to 3.30 Å long).", "With a least direct gap of only 2.01 eV in r²SCAN+rVV10, the Raman strengths are rough, and in our test a gap of 1.2 eV gave ZnO the wrong strongest line. They grow fast as a gap narrows, so any error in the gap shows in them, and a laser of 2.33 eV that is near the real gap, or above it, gives other strengths, by resonance.", "Polar modes are given at their transverse frequencies, with only the Raman area that is scattered within about 15 cm⁻¹ of those. Their longitudinal and oblique waves scatter at other frequencies, up to 337 cm⁻¹, and are left out of the lines, the total and the shares."]}, "run_times": {"this_property": ["r²SCAN+rVV10 finite-difference Γ-point phonons with their ground state (14 atoms, 45 k-points): 60 s on 16 vCPUs (AMD EPYC).", "r²SCAN DFPT permittivity and Born charges with their ground state (14 atoms, 45 k-points, further k-points of its own for the field's response): 17 s on 16 vCPUs (AMD EPYC).", "r²SCAN DFPT Raman tensors and χ⁽²⁾ with their ground state (14 atoms, 3×3×3 k-mesh, further k-points of its own for the field's response): 1.9 min on 16 vCPUs (AMD EPYC).", "Together these used 51 vCPU-minutes."]}}